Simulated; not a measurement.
{"series": "Adsorption of Pt(MeCp)Me3 on bixbyite Y₂O₃(111)", "what_changes": "how the surface is ended", "about": "These values are gathered from the members' own records, and the series may have further members that aren't given here. A pair of members is compared in the methods that have both. The methods disagree on it if two put it in opposite orders, each by more than any stated margin, and it's otherwise too close to tell if one is within that margin. Signs are counted likewise. A percentage is null where the mean size is within the margin. Agreement between methods doesn't show that they're right.", "quantities": [{"quantity": "adsorption energy, in eV", "methods_and_checks": ["Plane-wave PAW DFT, with one adsorbate in a periodic slab's cell. A learned potential proposed the poses, r²SCAN+rVV10 relaxed the best, and the other functionals took its lowest structure, which they relaxed again on metals and left as it was elsewhere, so another form may be lower in them. Each value is for the lowest structure found in which the adsorbate stays whole, counted from the clean slab and the free adsorbate, and is negative for binding. A member that reacted in every start, or in effect in its lowest structure, is missing. Reactions weren't searched for and no barrier was calculated, so a member with no remark on a lower product may be only metastable too. Members can also differ in their cell, as each one's coverage shows, and unlike surfaces in their slab's thickness and in how fully they're ended."], "members": [{"member": "fluorinated bixbyite Y₂O₃(111), with 3.1 bridging F per nm²", "note": "0.5 per nm²; C partly bonded to the surface's Y at 3.10 Å; its class is unchecked against measurements", "r²SCAN+rVV10": -1.19, "rev-vdW-DF2": -0.99, "RPBE-D3": -1.09, "HSE06-D3": -1.41, "ωB97M-V": -1.22}, {"member": "hydroxylated bixbyite Y₂O₃(111), with 3.1 bridging OH per nm²", "note": "0.5 per nm²; C partly bonded to the surface's Y at 3.14 Å; its class is unchecked against measurements", "r²SCAN+rVV10": -0.97, "rev-vdW-DF2": -0.79, "RPBE-D3": -0.95, "HSE06-D3": -1.2, "ωB97M-V": -1.01}], "agreement": {"margin": 0.05, "all methods": {"on_each_member's_sign": {"agree": 2, "disagree": 0}, "on_each_pair's_order": {"agree": 1, "disagree": 0}}, "rev-vdW-DF2 against r²SCAN+rVV10": {"on_each_member's_sign": {"agree": 2, "disagree": 0}, "on_each_pair's_order": {"agree": 1, "disagree": 0}, "mean_difference": 0.19, "mean_absolute_difference_as_percent_of_the_mean_size": 17.6, "mean_absolute_difference_in_changes_between_members_as_percent_of_their_mean_size": 9.1}, "RPBE-D3 against r²SCAN+rVV10": {"on_each_member's_sign": {"agree": 2, "disagree": 0}, "on_each_pair's_order": {"agree": 1, "disagree": 0}, "mean_difference": 0.06, "mean_absolute_difference_as_percent_of_the_mean_size": 5.6, "mean_absolute_difference_in_changes_between_members_as_percent_of_their_mean_size": 36.4}, "HSE06-D3 against r²SCAN+rVV10": {"on_each_member's_sign": {"agree": 2, "disagree": 0}, "on_each_pair's_order": {"agree": 1, "disagree": 0}, "mean_difference": -0.225, "mean_absolute_difference_as_percent_of_the_mean_size": 20.8, "mean_absolute_difference_in_changes_between_members_as_percent_of_their_mean_size": 4.5}, "ωB97M-V against r²SCAN+rVV10": {"on_each_member's_sign": {"agree": 2, "disagree": 0}, "on_each_pair's_order": {"agree": 1, "disagree": 0}, "mean_difference": -0.035, "mean_absolute_difference_as_percent_of_the_mean_size": 3.2, "mean_absolute_difference_in_changes_between_members_as_percent_of_their_mean_size": 4.5}}}]}